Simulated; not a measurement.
{"formula": "Ga7S10", "space_group": "R32", "property": "effective masses", "method": {"name": "r²SCAN without spin–orbit coupling or phonons, as the bare bands' conductivity masses, averaged over each edge's carriers at 300 K", "program": "The DFT code and BoltzTraP2 26.3.1", "known_error": "We have no test on bands as narrow as its holes', whose masses depend strongly on the functional, and whose real carriers often hop as small polarons, while in our tests the electrons' masses of 12 semiconductors were 8% off HSE06's."}, "notes": ["A carrier's mass is the harmonic mean over directions.", "The distance to the next band is the least at one k-point, among the states within 0.1 eV of the edge.", "Coordinates of k are in the reciprocal axes of the conventional cell.", "The remaining notes are on the crystal's structure and ground state.", "The gap in r²SCAN is typically 20 to 30% too narrow, by our tests."], "values": {"electron_mass_mₑ": 1.1, "electron_masses_by_direction_mₑ": {"in the ab plane": 2.3, "along c": 0.56}, "electron_density_of_states_mass_mₑ": 2.4, "effective_density_of_conduction_states_at_300_K_per_cm3": 9.6e+19, "conduction_bottom_at": "near k = (0, 0.03, 0.73)", "distance_to_the_next_conduction_band_eV": 0.03, "hole_mass_mₑ": 7.4, "hole_masses_by_direction_mₑ": {"in the ab plane": 37, "along c": 2.8}, "hole_density_of_states_mass_mₑ": 12, "effective_density_of_valence_states_at_300_K_per_cm3": 1.1e+21, "valence_top_at": "near k = (0, 0, 1)", "distance_to_the_next_valence_band_eV": 0.0}, "structure": {"cell": {"a": 12.852, "c": 16.15}, "sites": [["Ga", "6c", 0, 0, 0.0759], ["Ga", "18f", 0.0073, 0.4177, 0.7498], ["Ga", "18f", 0.0781, 0.1937, 0.2732], ["S", "6c", 0, 0, 0.3257], ["S", "9d", 0.5796, 0, 0], ["S", "9e", 0.1835, 0, 0.5], ["S", "18f", 0.0322, 0.4632, 0.3889], ["S", "18f", 0.0638, 0.8754, 0.1338]], "relaxed_in": "r²SCAN", "starting_structure": "a guess, made by putting other elements into another crystal's structure, and relaxing or resizing it with learned potentials"}, "ground_state": {"method": "r²SCAN", "program": "dft", "energy_above_hull_meV_per_atom": 5, "magnetic_order": "none"}, "run_times": {"this_property": ["r²SCAN single point with band energies, 6 runs (34 atoms, 3×3×3 k-mesh): from 13 s (bands at 3 k-points) to 5.3 min (bands at 320 k-points) on 16 vCPUs, summing to 13 min.", "r²SCAN single point with band energies (34 atoms, 3×3×3 k-mesh, bands at 2 k-points): 39 s on 4 vCPUs (AMD EPYC).", "BoltzTraP2, band interpolation and Boltzmann transport (34 atoms, 6 bands, 332 irreducible k-points): 6 s on 4 vCPUs (Intel Xeon).", "Together these used 3.6 vCPU-hours."]}}